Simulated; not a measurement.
{"formula": "CaScAg2", "space_group": "P4/mmm", "property": "orbital make-up of the electronic states", "method": {"name": "r²SCAN, with Löwdin's projections of the states", "program": "our DFT code", "known_error": "In our tests on 61 crystals, our DFT code and VASP agreed within 0.05 eV on a centre and 1 point on a share nine times in ten, but another choice of orbitals often changes a share by 10 to 60% of itself, and typically moves a centre by 0.1 eV, or by 0.3 for an early metal's d and 0.7 for a metal's p."}, "notes": ["Our DFT code projects the states on free atoms' orbitals, made orthogonal by Löwdin's method, and our own script averages over energy, so counts and shares are approximate.", "A shell's centre is the mean energy of the middle 80% of its filled states, over all its element's atoms, and its marks are the means around their 10% and 90% points. Its count includes its share of the bonds, so a formally empty shell has one too.", "Energies are from the Fermi level, and states are counted down to −12 eV, or −17 for Sc 3d. A shell may have gaps between its marks, so its centre is a mean and needn't be a level. Weight in a distant band can pull a mark far out, and the centre too.", "Densities of states are of both spins, and are converged to about 5%, except beside narrow peaks and in dips. Those at the Fermi level are averaged over about 0.1 eV, so beside a steep edge they take in its tail.", "The rest of the states lies in shells that aren't named, such as most elements' outer s, or in no orbital, as between the atoms. Most metals' empty p shells aren't projected on, so their neighbours' counts and shares take in part of that weight.", "The empty d shell of Ca is projected on for the shares, and not for the counts.", "The d shells of Ca and Sc are wide enough to take in part of the neighbours' states, so their weight in the filled states and at the Fermi level can be too high."], "structure": {"cell": {"a": 3.515, "c": 7.233}, "sites": [["Ca", "1a", 0, 0, 0], ["Sc", "1b", 0, 0, 0.5], ["Ag", "2h", 0.5, 0.5, 0.2881]], "relaxed_in": "r²SCAN", "starting_structure": "a guess, made by putting other elements into a known structure and scaling its cell"}, "values": {"filled_shells": {"Sc 3d": {"electrons_per_atom": 1.9, "centre_eV": -1.68, "lower_mark_eV": -5.4, "upper_mark_eV": -0.2}, "Ag 4d": {"electrons_per_atom": 9.8, "centre_eV": -5.21, "lower_mark_eV": -5.7, "upper_mark_eV": -4.7}}, "states_at_the_fermi_level_per_eV_per_atom": 0.76, "mean_states_per_eV_per_atom_in_ranges_from_the_fermi_level": {"−1.5 to 0 eV": 0.48, "−0.3 to 0 eV": 0.76, "0 to 0.3 eV": 0.7, "0 to 1.5 eV": 0.82}, "shares_at_the_fermi_level_percent": {"Sc 3d": 37, "Ca 3d": 21, "Ag 4d": 4, "the rest": 38}, "states_at_the_fermi_level_per_eV_per_atom_of_its_element": {"Ca 3d": 0.64, "Sc 3d": 1.13, "Ag 4d": 0.054}}, "ground_state": {"method": "r²SCAN", "program": "our DFT code", "energy_above_hull_meV_per_atom": 21, "magnetic_order": "none"}, "notes_on_the_results": {"notes": ["Within 1.5 eV of the Fermi level the density of states, per eV and atom and averaged over about 0.1 eV, is highest (1.39) at +1.20 eV. It stays above half of that from +1.02 to +1.38 eV. Within 1.5 eV of the Fermi level it is lowest (0.25) at −1.25 eV."]}, "run_times": {"this_property": ["Our DFT code, r²SCAN single point with density of states, 2 runs (4 atoms, 500 k-points, 3,249-point k-mesh for the density of states): 23 to 24 s each on 4 vCPUs (AMD EPYC).", "Of these, the runs added for the analysis of the shells (methods run: r²SCAN) used 92 vCPU-seconds.", "Of these, the runs added for the analysis of the Fermi level (methods run: r²SCAN) used 96 vCPU-seconds.", "A calculation may also rest on runs that weren't added for it."]}}